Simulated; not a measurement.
{"series": "Adsorption of chlorinating gases on β-Si₃N₄(0001) with 6.0 F and 6.0 NH per nm²", "what_changes": "the gas", "about": "These values are gathered from the members' own records, and the series may have further members that aren't given here. A pair of members is compared in the methods that have both. The methods disagree on it if two put it in opposite orders, each by more than any stated margin, and it's otherwise too close to tell if one is within that margin. Signs are counted likewise. A percentage is null where the mean size is within the margin. Agreement between methods doesn't show that they're right.", "quantities": [{"quantity": "adsorption energy, in eV", "methods_and_checks": ["Plane-wave PAW DFT, with one adsorbate in a periodic slab's cell. A learned potential proposed the poses, r²SCAN+rVV10 relaxed the best, and the other functionals took its lowest structure, which they relaxed again on metals and left as it was elsewhere, so another form may be lower in them. Each value is for the lowest structure found in which the adsorbate stays whole, counted from the clean slab and the free adsorbate, and is negative for binding. A member that reacted in every start, or in effect in its lowest structure, is missing. Reactions weren't searched for and no barrier was calculated, so a member with no remark on a lower product may be only metastable too. Members can also differ in their cell, as each one's coverage shows, and unlike surfaces in their slab's thickness and in how fully they're ended."], "members": [{"member": "HCl", "note": "0.7 per nm²; hydrogen-bonded; its class is unchecked against measurements", "r²SCAN+rVV10": -0.26, "rev-vdW-DF2": -0.22, "RPBE-D3": -0.23, "HSE06-D3": -0.28, "ωB97M-V": -0.25}, {"member": "Cl2", "note": "0.7 per nm²; no bond to the surface; its class is unchecked against measurements", "r²SCAN+rVV10": -0.34, "rev-vdW-DF2": -0.28, "RPBE-D3": -0.27, "HSE06-D3": -0.34, "ωB97M-V": -0.33}, {"member": "BCl3", "note": "0.7 per nm²; no bond to the surface; its class is unchecked against measurements", "r²SCAN+rVV10": -0.39, "rev-vdW-DF2": -0.32, "RPBE-D3": -0.32, "HSE06-D3": -0.42, "ωB97M-V": -0.42}], "agreement": {"margin": 0.05, "all methods": {"on_each_member's_sign": {"agree": 3, "disagree": 0}, "on_each_pair's_order": {"agree": 1, "disagree": 0, "too_close_to_tell": 2}}, "rev-vdW-DF2 against r²SCAN+rVV10": {"on_each_member's_sign": {"agree": 3, "disagree": 0}, "on_each_pair's_order": {"agree": 2, "disagree": 0, "too_close_to_tell": 1}, "mean_difference": 0.0567, "mean_absolute_difference_as_percent_of_the_mean_size": 17.2, "mean_absolute_difference_in_changes_between_members_as_percent_of_their_mean_size": 23.1}, "RPBE-D3 against r²SCAN+rVV10": {"on_each_member's_sign": {"agree": 3, "disagree": 0}, "on_each_pair's_order": {"agree": 1, "disagree": 0, "too_close_to_tell": 2}, "mean_difference": 0.0567, "mean_absolute_difference_as_percent_of_the_mean_size": 17.2, "mean_absolute_difference_in_changes_between_members_as_percent_of_their_mean_size": 30.8}, "HSE06-D3 against r²SCAN+rVV10": {"on_each_member's_sign": {"agree": 3, "disagree": 0}, "on_each_pair's_order": {"agree": 2, "disagree": 0, "too_close_to_tell": 1}, "mean_difference": -0.0167, "mean_absolute_difference_as_percent_of_the_mean_size": 5.1, "mean_absolute_difference_in_changes_between_members_as_percent_of_their_mean_size": 23.1}, "ωB97M-V against r²SCAN+rVV10": {"on_each_member's_sign": {"agree": 3, "disagree": 0}, "on_each_pair's_order": {"agree": 2, "disagree": 0, "too_close_to_tell": 1}, "mean_difference": -0.00333, "mean_absolute_difference_as_percent_of_the_mean_size": 5.1, "mean_absolute_difference_in_changes_between_members_as_percent_of_their_mean_size": 30.8}}}]}